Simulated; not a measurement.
{"series": "Pt clusters on Co(0001)", "what_changes": "the number of atoms", "about": "These values are gathered from the members' own records, and the series may have further members that aren't given here. A pair of members is compared in the methods that have both. The methods disagree on it if two put it in opposite orders, each by more than any stated margin, and it's otherwise too close to tell if one is within that margin. Signs are counted likewise. A percentage is null where the mean size is within the margin. Agreement between methods doesn't show that they're right.", "quantities": [{"quantity": "heaped less flat, for the whole cluster (positive if flat is lower), in eV", "methods_and_checks": ["Slab DFT in our DFT code, on the lowest flat and heaped clusters that a search with learned potentials and DFT found. Each semilocal method relaxed those, and any hybrid's or VASP's values are single points. A positive binding is a gain. One that breaks or much stretches a bond of the slab counts as reacted, and is used only where no other was found, or where most clusters react. A cluster is heaped if an atom sits on top of others, or stands over 1.2 Å above one and clearly further from the slab, so an upright one counts. Any other is called flat, and can be tilted, puckered or even three-dimensional. Either may be a saddle. This method missed our own marks against measurements. In r²SCAN+rVV10, dimers' binding on metals had a median error of 47% (0.09 eV; always guessing the measured median gives 34%), too strong in 6 of 14, with the right sign in 10 of 11 changes over 0.1 eV. Lone atoms' binding, nearly all on metals, had a median error of 26% (0.53 eV; always guessing the measured median gives 15%), too strong in 21 of 26, with the right sign in 48 of 62 changes over 0.1 eV. Whether the flat cluster of six is the lower gave the observed wetting in 50 of 59 pairs, and wrongly said 'wets' in 9 and 'does not wet' in 0, while guessing that metals alone are wetted gets 50. No nitride, silica or passivated face was among these. The search can miss a form's lowest cluster, and the slab, its mesh or a sheet's cell can be too small. A search of twice the effort from another seed, on 25 random pairs whose surface mostly stays intact, ended over 0.1 eV lower for 8 of 129 structures and as much higher for 1 (by at most 1.2 eV, or 11% of that one's binding against free atoms). It found 6 forms that the first hadn't, and missed 3. With a denser mesh (and a metal one layer thicker) or a wider sheet, the binding per atom of 12 clusters of four against free atoms moved by at most 0.09 eV (2%). Heaped less flat moved by at most 0.11 eV (10% of its mean size), but for one case whose new search missed the lowest heap, by 2.0 eV."], "members": [{"member": "2 atoms", "RPBE": 2.31, "r²SCAN+rVV10": 3.15}, {"member": "3 atoms", "RPBE": 1.64}, {"member": "4 atoms", "note": "Its own record lists doubts.", "RPBE": 1.05}, {"member": "5 atoms", "note": "Its own record lists doubts.", "RPBE": 1.07, "r²SCAN+rVV10": 1.45}, {"member": "6 atoms", "note": "Its own record lists doubts.", "RPBE": 1.3}], "agreement": {"margin": 0.05, "r²SCAN+rVV10 against RPBE": {"on_each_member's_sign": {"agree": 2, "disagree": 0}, "on_each_pair's_order": {"agree": 1, "disagree": 0}, "mean_difference": 0.61, "mean_absolute_difference_as_percent_of_the_mean_size": 36.1, "mean_absolute_difference_in_changes_between_members_as_percent_of_their_mean_size": 37.1}}}, {"quantity": "binding of the last atom, against a lone adatom, in eV", "methods_and_checks": ["Slab DFT in our DFT code, on the lowest flat and heaped clusters that a search with learned potentials and DFT found. Each semilocal method relaxed those, and any hybrid's or VASP's values are single points. A positive binding is a gain. One that breaks or much stretches a bond of the slab counts as reacted, and is used only where no other was found, or where most clusters react. A cluster is heaped if an atom sits on top of others, or stands over 1.2 Å above one and clearly further from the slab, so an upright one counts. Any other is called flat, and can be tilted, puckered or even three-dimensional. Either may be a saddle. This method missed our own marks against measurements. In r²SCAN+rVV10, dimers' binding on metals had a median error of 47% (0.09 eV; always guessing the measured median gives 34%), too strong in 6 of 14, with the right sign in 10 of 11 changes over 0.1 eV. Lone atoms' binding, nearly all on metals, had a median error of 26% (0.53 eV; always guessing the measured median gives 15%), too strong in 21 of 26, with the right sign in 48 of 62 changes over 0.1 eV. Whether the flat cluster of six is the lower gave the observed wetting in 50 of 59 pairs, and wrongly said 'wets' in 9 and 'does not wet' in 0, while guessing that metals alone are wetted gets 50. No nitride, silica or passivated face was among these. The search can miss a form's lowest cluster, and the slab, its mesh or a sheet's cell can be too small. A search of twice the effort from another seed, on 25 random pairs whose surface mostly stays intact, ended over 0.1 eV lower for 8 of 129 structures and as much higher for 1 (by at most 1.2 eV, or 11% of that one's binding against free atoms). It found 6 forms that the first hadn't, and missed 3. With a denser mesh (and a metal one layer thicker) or a wider sheet, the binding per atom of 12 clusters of four against free atoms moved by at most 0.09 eV (2%). Heaped less flat moved by at most 0.11 eV (10% of its mean size), but for one case whose new search missed the lowest heap, by 2.0 eV."], "members": [{"member": "2 atoms", "RPBE": 0.21, "r²SCAN+rVV10": 0.36}, {"member": "3 atoms", "RPBE": 0.58, "r²SCAN+rVV10": 0.7}, {"member": "4 atoms", "note": "Its own record lists doubts.", "RPBE": 0.19, "r²SCAN+rVV10": 0.45}, {"member": "5 atoms", "note": "Its own record lists doubts.", "RPBE": 0.4, "r²SCAN+rVV10": 0.7}, {"member": "6 atoms", "note": "Its own record lists doubts.", "RPBE": 0.81, "r²SCAN+rVV10": 1.05}], "agreement": {"margin": 0.05, "r²SCAN+rVV10 against RPBE": {"on_each_member's_sign": {"agree": 5, "disagree": 0}, "on_each_pair's_order": {"agree": 8, "disagree": 0, "too_close_to_tell": 2}, "mean_difference": 0.214, "mean_absolute_difference_as_percent_of_the_mean_size": 48.9, "mean_absolute_difference_in_changes_between_members_as_percent_of_their_mean_size": 29.2}}}, {"quantity": "energy per atom over the bulk metal, in eV", "methods_and_checks": ["Slab DFT in our DFT code, on the lowest flat and heaped clusters that a search with learned potentials and DFT found. Each semilocal method relaxed those, and any hybrid's or VASP's values are single points. A positive binding is a gain. One that breaks or much stretches a bond of the slab counts as reacted, and is used only where no other was found, or where most clusters react. A cluster is heaped if an atom sits on top of others, or stands over 1.2 Å above one and clearly further from the slab, so an upright one counts. Any other is called flat, and can be tilted, puckered or even three-dimensional. Either may be a saddle. This method missed our own marks against measurements. In r²SCAN+rVV10, dimers' binding on metals had a median error of 47% (0.09 eV; always guessing the measured median gives 34%), too strong in 6 of 14, with the right sign in 10 of 11 changes over 0.1 eV. Lone atoms' binding, nearly all on metals, had a median error of 26% (0.53 eV; always guessing the measured median gives 15%), too strong in 21 of 26, with the right sign in 48 of 62 changes over 0.1 eV. Whether the flat cluster of six is the lower gave the observed wetting in 50 of 59 pairs, and wrongly said 'wets' in 9 and 'does not wet' in 0, while guessing that metals alone are wetted gets 50. No nitride, silica or passivated face was among these. The search can miss a form's lowest cluster, and the slab, its mesh or a sheet's cell can be too small. A search of twice the effort from another seed, on 25 random pairs whose surface mostly stays intact, ended over 0.1 eV lower for 8 of 129 structures and as much higher for 1 (by at most 1.2 eV, or 11% of that one's binding against free atoms). It found 6 forms that the first hadn't, and missed 3. With a denser mesh (and a metal one layer thicker) or a wider sheet, the binding per atom of 12 clusters of four against free atoms moved by at most 0.09 eV (2%). Heaped less flat moved by at most 0.11 eV (10% of its mean size), but for one case whose new search missed the lowest heap, by 2.0 eV."], "members": [{"member": "2 atoms", "RPBE": 0.33, "r²SCAN+rVV10": 0.56}, {"member": "3 atoms", "RPBE": 0.17, "r²SCAN+rVV10": 0.38}, {"member": "4 atoms", "note": "Its own record lists doubts.", "RPBE": 0.19, "r²SCAN+rVV10": 0.36}, {"member": "5 atoms", "note": "Its own record lists doubts.", "RPBE": 0.16, "r²SCAN+rVV10": 0.3}, {"member": "6 atoms", "note": "Its own record lists doubts.", "RPBE": 0.07, "r²SCAN+rVV10": 0.19}], "agreement": {"margin": 0.04, "r²SCAN+rVV10 against RPBE": {"on_each_member's_sign": {"agree": 5, "disagree": 0}, "on_each_pair's_order": {"agree": 7, "disagree": 0, "too_close_to_tell": 3}, "mean_difference": 0.174, "mean_absolute_difference_as_percent_of_the_mean_size": 94.6, "mean_absolute_difference_in_changes_between_members_as_percent_of_their_mean_size": 52.7}}}]}